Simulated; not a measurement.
{"property": "energy of slip along a plane", "host": "SiC", "host_structure": "zinc-blende", "slip": "slip by 1/2[1 -1 0] on (1 1 1), in the shuffle set", "series": ["The slip by 1/2[1 -1 0] on (1 1 1), in the shuffle set in zinc-blende crystals", "Slip in zinc-blende SiC"], "definition": "It's the generalised stacking-fault energy: the excess over the perfect crystal, for each unit of area, as the crystal above a plane slips on that below. Its highest value is the unstable fault energy, and isn't a dislocation's Peierls barrier. On the straight path the atoms and the cell relax only along the normal. Its second half mirrors its first. On the free path they also relax sideways, at right angles to the vector. No atom relaxes along the vector, and the plane keeps its smallest cell, so a lower route may exist.", "method": "r²SCAN in our DFT code, with plane waves and PAW, in a leaning periodic cell of 18 atoms with no vacuum, and one slip plane in its 23 Å. The learned potential PET-MAD mapped 121 shifts, up to 1.1 Å to either side of the straight path. Its lowest route gave the free path's starts. The plane waves faded out smoothly about a cutoff of 390 eV, with Gaussian smearing of 0.05 eV, and energies are taken to zero width. It was relaxed on 9×9×1 (generalised) k-points, and its energy is on 15×15×1 (generalised). Our DFT code's search for lower electronic states ran on each final structure, and included magnetic ones. HSE06, PBEsol and LDA repeated the highest points as single points on r²SCAN's structures, at 390, 390 and 390 eV. The structures were scaled by 1.000 for PBEsol and 0.994 for LDA, which brings the pure host to that functional's own volume. HSE06 took the coarser mesh, and its energies add r²SCAN's change from that to the finer one. As one of a random few per cent, r²SCAN's single points were repeated in VASP 6.6.1, at 520 eV and from our DFT code's moments, on the coarser mesh and with our DFT code's change to the finer one added. There is no spin–orbit coupling, and no vibration or temperature. Neighbours are listed out to 2.30 Å, or to 1.22 times the nearest one's distance if that is more.", "known_errors": "The energy of slip hasn't been checked against measurements. Cells half as long again moved six curves' tops by 0.3% on average. A search on a wider grid, with about four times the points, found no lower unbroken path for any of 20 curves drawn at random.", "geometry_r2SCAN": {"vector_in_the_printed_cells_ang": [1.54, -2.668, 0.0], "its_length_ang": 3.08, "gap_between_the_atomic_planes_ang": 1.886}, "straight_path": {"highest_energy_mJ_per_m2": {"r2SCAN": 4159, "HSE06": 4226, "PBEsol": 3716, "LDA": 3839, "r2SCAN in VASP": 4188}, "agreement": "The methods agree on the sign. They span 510, or 13% of their mean size.", "its_share_of_the_vector": 0.5, "steepest_slope_r2SCAN_GPa": 44.07, "curve_r2SCAN": {"share_of_the_vector": [0.083, 0.167, 0.25, 0.333, 0.417, 0.5], "energy_mJ_per_m2": [216, 851, 1828, 2942, 3830, 4159], "restoring_stress_GPa": [16.78, 32.18, 42.65, 41.67, 25.13, 0.0], "expansion_along_the_normal_ang": [0.0, 0.01, 0.03, 0.06, 0.09, 0.1], "gap_on_the_mesh_eV": [1.83, 1.61, 1.36, 1.15, 1.19, 1.46], "shortest_distance_across_the_plane_ang": ["Si–C 1.90", "Si–C 1.94", "Si–C 2.02", "Si–C 2.15", "Si–C 2.31", "Si–C 2.47"]}, "at_the_highest_point_r2SCAN": {"on_the_coarser_mesh_mJ_per_m2": 4159, "nearest_inequivalent_atoms": [{"element": "Si", "height_ang": -3.53, "neighbours_ang": "3 C at 1.885, 1 C at 1.896", "bader_charge_e": 2.88}, {"element": "C", "height_ang": -1.64, "neighbours_ang": "4 Si at 1.899", "bader_charge_e": -2.82}, {"element": "Si", "height_ang": -0.97, "neighbours_ang": "3 C at 1.900", "bader_charge_e": 2.57}, {"element": "C", "height_ang": 0.97, "neighbours_ang": "3 Si at 1.886", "bader_charge_e": -2.62}, {"element": "Si", "height_ang": 1.6, "neighbours_ang": "3 C at 1.886, 1 C at 1.896", "bader_charge_e": 2.87}, {"element": "C", "height_ang": 3.49, "neighbours_ang": "3 Si at 1.885, 1 Si at 1.896", "bader_charge_e": -2.88}], "cell_ang": [[3.08, 0.0, 0.0], [1.54, 2.668, 0.0], [-0.77, 1.334, 22.74]], "atoms_ang": ["C 1.540 2.668 0.885", "Si 1.540 0.889 1.511", "C 1.540 0.889 3.401", "Si 3.080 1.779 4.027", "C 3.080 1.779 5.916", "Si 1.540 2.668 6.541", "C 1.540 2.668 8.437", "Si 1.540 0.889 9.106", "C 0.770 2.223 11.040", "Si 2.310 3.112 11.668", "C 2.310 3.112 13.565", "Si 2.310 1.334 14.189", "C 2.310 1.334 16.079", "Si 0.770 2.223 16.705", "C 0.770 2.223 18.594", "Si 2.310 3.112 19.220", "C 2.310 3.112 21.110", "Si 2.310 1.334 21.736"]}}, "free_path": {"highest_energy_mJ_per_m2": {"r2SCAN": 3808, "HSE06": 3830, "PBEsol": 3341, "LDA": 3451, "r2SCAN in VASP": 3841}, "agreement": "The methods agree on the sign. They span 500, or 14% of their mean size.", "its_share_of_the_vector": 0.5, "curve_r2SCAN": {"share_of_the_vector": [0.083, 0.167, 0.25, 0.333, 0.417, 0.5, 0.583, 0.667, 0.75, 0.833, 0.917], "energy_mJ_per_m2": [215, 834, 1757, 2770, 3537, 3808, 3537, 2770, 1757, 834, 215], "restoring_stress_GPa": [16.61, 30.96, 39.61, 36.99, 21.0, 0.0, -21.0, -36.99, -39.61, -30.96, -16.61], "expansion_along_the_normal_ang": [0.0, 0.01, 0.01, 0.02, 0.03, 0.04, 0.03, 0.02, 0.01, 0.01, 0.0], "move_to_the_side_ang": [-0.02, -0.08, -0.16, -0.27, -0.38, -0.43, -0.38, -0.27, -0.16, -0.08, -0.02], "gap_on_the_mesh_eV": [1.83, 1.61, 1.36, 1.26, 1.47, 1.54, 1.47, 1.26, 1.36, 1.61, 1.83], "shortest_distance_across_the_plane_ang": ["Si–C 1.90", "Si–C 1.94", "Si–C 2.01", "Si–C 2.13", "Si–C 2.28", "Si–C 2.45", "Si–C 2.28", "Si–C 2.13", "Si–C 2.01", "Si–C 1.94", "Si–C 1.90"]}, "at_the_highest_point_r2SCAN": {"on_the_coarser_mesh_mJ_per_m2": 3808, "nearest_inequivalent_atoms": [{"element": "Si", "height_ang": -3.49, "neighbours_ang": "3 C at 1.886, 1 C at 1.892", "bader_charge_e": 2.88}, {"element": "C", "height_ang": -1.6, "neighbours_ang": "1 Si at 1.862, 1 Si at 1.892, 2 Si at 1.915", "bader_charge_e": -2.83}, {"element": "Si", "height_ang": -0.94, "neighbours_ang": "1 C at 1.862, 2 C at 1.915", "bader_charge_e": 2.61}, {"element": "C", "height_ang": 0.94, "neighbours_ang": "1 Si at 1.875, 2 Si at 1.899", "bader_charge_e": -2.66}, {"element": "Si", "height_ang": 1.58, "neighbours_ang": "1 C at 1.875, 1 C at 1.892, 2 C at 1.899", "bader_charge_e": 2.87}, {"element": "C", "height_ang": 3.47, "neighbours_ang": "3 Si at 1.886, 1 Si at 1.892", "bader_charge_e": -2.88}], "cell_ang": [[3.08, 0.0, 0.0], [1.54, 2.668, 0.0], [-1.139, 1.121, 22.678]], "atoms_ang": ["C 1.545 2.670 0.919", "Si 1.545 0.892 1.546", "C 1.545 0.892 3.434", "Si 3.085 1.781 4.061", "C 3.087 1.782 5.950", "Si 1.548 2.672 6.577", "C 1.505 2.647 8.468", "Si 1.473 0.850 9.127", "C 0.409 2.014 11.002", "Si 1.934 2.895 11.644", "C 1.948 2.903 13.537", "Si 1.948 1.125 14.163", "C 1.948 1.125 16.052", "Si 0.408 2.014 16.678", "C 0.407 2.014 18.567", "Si 1.948 2.903 19.194", "C 1.947 2.902 21.082", "Si 1.947 1.124 21.709"]}}, "perfect_crystal_r2SCAN": {"space_group": "F-43m (216)", "unstrained_cell_to_which_the_indices_refer": {"a_ang": 4.356, "b_ang": 4.356, "c_ang": 4.356, "alpha": 90.0, "beta": 90.0, "gamma": 90.0}, "bulk_modulus_at_fixed_shape_and_sites_GPa": 227, "unstrained_gap_eV": 1.72, "atoms": [{"element": "C", "neighbours_ang": "4 Si at 1.886", "bader_charge_e": -2.89}, {"element": "Si", "neighbours_ang": "4 C at 1.886", "bader_charge_e": 2.89}]}, "run_times": ["r²SCAN relaxation of the perfect crystal, in our DFT code (2 atoms): 8 s on 8 vCPUs (AMD EPYC).", "a search of paths of slip on the learned potential PET-MAD (10 atoms): 26 s on 16 vCPUs (Intel Xeon).", "r²SCAN single points of the perfect crystal, in our DFT code (18 atoms): 19 s on 8 vCPUs (AMD EPYC).", "r²SCAN relaxations and single points along a slip, in our DFT code, 3 runs (18 atoms): 62 to 555 s each on 16 vCPUs (AMD EPYC, Intel Xeon).", "HSE06 single points on r²SCAN's structures, in our DFT code (18 atoms): 266 s on 16 vCPUs (Intel Xeon).", "PBEsol search for the perfect crystal's volume, in our DFT code (2 atoms): 3 s on 8 vCPUs (AMD EPYC).", "PBEsol single points on r²SCAN's structures, in our DFT code (18 atoms): 23 s on 16 vCPUs (AMD EPYC).", "LDA search for the perfect crystal's volume, in our DFT code (2 atoms): 4 s on 8 vCPUs (AMD EPYC).", "LDA single points on r²SCAN's structures, in our DFT code (18 atoms): 17 s on 16 vCPUs (AMD EPYC)."]}